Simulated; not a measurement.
{"formula": "NaIr4S8", "space_group": "Cm", "property": "Bader charges", "method": {"name": "r²SCAN, with Bader's analysis of the density", "program": "our DFT code", "known_error": "In our tests on over 100 crystals, our DFT code's and VASP's mean charges of an element differed by 0.01 e in the median, and by about 0.3 e at most, in perchlorates, where our DFT code's match a calculation with all the electrons."}, "notes": ["Sites are numbered by element in the order of the structure's list, and are given only where an element's atoms differ by 0.05 e or more.", "A Bader charge is not an oxidation state: in a salt it's usually smaller, and in an alloy it also counts how the atoms share the space.", "Our own script averages the atoms' charges, and gives any maximum of the density on a bond between two like atoms of a non-metal or metalloid to those atoms.", "Electrons between the atoms, as in an electride, count as an atom's unless the density has a maximum there.", "The values leave out spin–orbit coupling."], "values": {"mean_charges_e": {"Na": 0.87, "Ir": 0.61, "S": -0.41}, "charges_of_unlike_sites_e": {"S1": -0.37, "S2": -0.38, "S3": -0.23, "S4": -0.22, "S5": -0.52, "S6": -0.55, "S7": -0.51, "S8": -0.52}, "mean_basin_volumes_Å3": {"Na": 10.8, "Ir": 15.6, "S": 20.1}}, "structure": {"cell": {"a": 15.196, "b": 3.581, "c": 10.5, "beta": 124.98}, "sites": [["Na", "2a", 0, 0, 0], ["Ir", "2a", 0.0711, 0, 0.3938], ["Ir", "2a", 0.2855, 0, 0.111], ["Ir", "2a", 0.5965, 0, 0.7522], ["Ir", "2a", 0.8073, 0, 0.4762], ["S", "2a", 0.219, 0, 0.8399], ["S", "2a", 0.2607, 0, 0.5793], ["S", "2a", 0.3421, 0, 0.3666], ["S", "2a", 0.5352, 0, 0.4977], ["S", "2a", 0.6165, 0, 0.2875], ["S", "2a", 0.6591, 0, 0.0198], ["S", "2a", 0.9011, 0, 0.157], ["S", "2a", 0.9785, 0, 0.7114]], "relaxed_in": "r²SCAN", "starting_structure": "a guess, made by putting other elements into another crystal's structure, and relaxing or resizing it with learned potentials"}, "ground_state": {"method": "r²SCAN", "program": "our DFT code", "energy_above_hull_meV_per_atom": 0, "magnetic_order": "none"}, "notes_on_the_results": {"notes": ["The remaining notes are on the crystal's structure and ground state.", "The ground state's Fermi level lies about 0.3 eV below a gap of about 1.0 eV, with 1 hole between them for every 13 atoms."]}, "run_times": {"this_property": ["Our DFT code, r²SCAN single point with Bader charges (13 atoms, 400 k-points): 34 s on 16 vCPUs (Intel Xeon)."]}}